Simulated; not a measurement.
{"title": "Zn dissolved in ordered TiTaN₂", "series": ["Guests in ordered TiTaN₂, between the sites", "Guests in ordered TiTaN₂, on the N site", "Guests in ordered TiTaN₂, on the Ta site", "Guests in ordered TiTaN₂, on the Ti site", "Zn in conducting nitrides, between the sites", "Zn in conducting nitrides, on a metal's site", "Zn in conducting nitrides, on a non-metal's site"], "method": "Plane-wave PAW DFT in our DFT code, in a neutral periodic cell of the ideal crystal, of fixed size, at 0 K, with no zero-point energy or spin–orbit coupling. The learned potential PET-OMat-S 1.0 proposed starting structures, and gives none of the values. r²SCAN relaxed them with quicker settings: a 2×2×2 k-mesh, a smearing of 0.2 eV, coarser grids, larger cores for a host's late metals, and plane waves that fade out around 390 eV. r²SCAN's energies are single points at those structures, on a 6×6×6 mesh (interpolated from a coarser one) with that cutoff at 510 eV and a search for lower electronic and magnetic states, and are extrapolated from a smearing of 0.1 eV to none. PBEsol, RPBE and optB86b-vdW gave single points on the coarse mesh, with spin only where r²SCAN has moments and with those structures stretched to each one's own lattice, and take r²SCAN's correction for the mesh. Tantalum has 13 valence electrons.", "definitions": "A solution energy is that of putting one guest atom in the crystal, and is positive where that costs energy. The guest comes from hexagonal close-packed Zn. A removed host atom joins its own pure element (hexagonal close-packed Ti; body-centred cubic Ta; N₂ gas), so energies for different sites aren't for one equilibrium. A relaxation volume is by how much the defect would swell the crystal at a fixed shape (which the bulk modulus also assumes), from the cell's pressure. The strain energy is roughly what that swelling would take off the solution energy, and hasn't been taken off.", "known_errors": "These solution energies haven't been checked against measurements. In tests, a final mesh 1.6 times as dense moved 9 solution energies by 0.03 eV on average (0.9% of their size, and 0.06 eV at most). Cells of twice the size moved 15 solution energies by 0.05 eV on average (1.4% of their size, and 0.19 eV at most). VASP in our DFT code's place moved 9 solution energies by 0.01 eV on average (0.3% of their size, and 0.03 eV at most).", "host": {"name": "ordered TiTaN₂", "structure": "rock salt with its two metals in the γ-LiFeO₂ order, as a model of the random alloy", "space_group": "I4_1/amd (141)", "r²SCAN lattice constants, Å": [4.319, 4.319, 8.647], "r²SCAN bulk modulus, GPa": 322, "supercell": "128 sites, at least 12.22 Å from their images", "formation energy, eV per atom": {"r²SCAN": -1.5, "PBEsol": -1.53, "RPBE": -1.12, "optB86b-vdW": -1.53}, "r²SCAN mean Bader charges, e": {"Ti": 1.74, "Ta": 2.06, "N": -1.9}}, "sites": {"on the Ti site": {"solution energy, eV": {"against pure Ti": {"r²SCAN": 3.33, "PBEsol": 3.78, "RPBE": 3.38, "optB86b-vdW": 3.67}}, "agreement": "r²SCAN, PBEsol, RPBE and optB86b-vdW put it from 3.33 to 3.78 eV, a spread of 14% of r²SCAN's value.", "in r²SCAN": {"guest's nearest atoms' distances, Å": {"N": [2.15, 2.15, 2.16, 2.18, 2.18, 2.18]}, "guest's Bader charge, e": 1.23, "guest's Bader volume, Å³": 8.1, "guest's moment, μB": 0.0, "relaxation volume, Å³": 1.5, "those distances in the perfect crystal, Å": {"N": [2.14, 2.14, 2.16, 2.16, 2.16, 2.16]}, "guest's distance from the site, Å": 0.02, "largest move of a host atom, Å": 0.08, "strain energy of the fixed cell, eV": 0.0, "atoms around the guest (x y z from it, Å)": "N 0.00 -2.15 0.02; N 0.00 2.15 0.02; N 0.00 0.00 -2.16; N -2.18 0.00 0.02; N 2.18 0.00 0.02; N 0.00 0.00 2.18; Ti 2.19 0.01 -2.14; Ti -2.19 -0.01 -2.14; Ti 0.00 2.19 2.19; Ta -2.17 -2.21 0.03; Ti 0.00 -2.19 2.19; Ta 2.17 2.21 0.03; Ta 2.17 -2.22 0.03; Ta -2.17 2.21 0.03; Ta 2.19 0.01 2.21; Ta -2.19 0.00 2.21; Ta 0.00 -2.21 -2.19; Ta 0.00 2.22 -2.18"}}, "on the Ta site": {"solution energy, eV": {"against pure Ta": {"r²SCAN": 1.75, "PBEsol": 2.5, "RPBE": 2.02, "optB86b-vdW": 2.3}}, "agreement": "r²SCAN, PBEsol, RPBE and optB86b-vdW put it from 1.75 to 2.50 eV, a spread of 43% of r²SCAN's value.", "in r²SCAN": {"guest's nearest atoms' distances, Å": {"N": [2.11, 2.15, 2.16, 2.19, 2.19, 2.19]}, "guest's Bader charge, e": 1.23, "guest's Bader volume, Å³": 8.1, "guest's moment, μB": 0.0, "relaxation volume, Å³": -0.2, "those distances in the perfect crystal, Å": {"N": [2.16, 2.16, 2.16, 2.16, 2.19, 2.19]}, "guest's distance from the site, Å": 0.07, "largest move of a host atom, Å": 0.09, "strain energy of the fixed cell, eV": 0.0, "atoms around the guest (x y z from it, Å)": "N 0.03 -2.11 0.01; N 0.02 2.15 -0.02; N -2.16 0.07 0.00; N 0.02 0.06 -2.19; N 0.02 0.08 2.19; N 2.19 0.08 0.00; Ti -2.16 -2.12 0.01; Ti -2.14 0.02 2.15; Ti 0.01 -2.14 -2.16; Ti 2.22 -2.07 0.03; Ta 0.02 -2.10 2.20; Ti 2.19 0.02 2.12; Ta -2.12 0.11 -2.20; Ti 0.03 2.25 -2.08; Ta 2.17 0.07 -2.16; Ti -2.09 2.25 0.03; Ta 0.03 2.26 2.10; Ti 2.13 2.24 0.00"}}, "on the N site": {"solution energy, eV": {"against pure N": {"r²SCAN": 6.66, "PBEsol": 6.78, "RPBE": 5.97, "optB86b-vdW": 6.69}}, "agreement": "r²SCAN, PBEsol, RPBE and optB86b-vdW put it from 5.97 to 6.78 eV, a spread of 12% of r²SCAN's value.", "in r²SCAN": {"guest's nearest atoms' distances, Å": {"Ti": [2.29, 2.33, 2.33], "Ta": [2.36, 2.36, 2.41]}, "guest's Bader charge, e": -1.19, "guest's Bader volume, Å³": 14.8, "guest's moment, μB": 0.0, "relaxation volume, Å³": 12.3, "those distances in the perfect crystal, Å": {"Ti": [2.14, 2.16, 2.16], "Ta": [2.16, 2.16, 2.19]}, "guest's distance from the site, Å": 0.08, "largest move of a host atom, Å": 0.24, "strain energy of the fixed cell, eV": 0.12, "atoms around the guest (x y z from it, Å)": "Ti 0.01 -0.07 2.29; Ti -0.05 2.32 -0.16; Ti 0.03 -2.32 -0.18; Ta 2.35 0.03 -0.19; Ta -2.35 -0.06 -0.20; Ta -0.01 0.02 -2.41; N 0.02 2.14 2.06; N -0.03 -2.19 2.02; N -2.19 0.03 2.07; N 2.20 -0.03 2.07; N -2.19 2.16 -0.13; N 2.16 2.18 -0.12; N 2.19 -2.17 -0.12; N -2.17 -2.21 -0.10; N 0.01 2.19 -2.27; N 0.00 -2.20 -2.27; N 2.15 0.00 -2.34; N -2.16 -0.01 -2.36"}}, "added, as an interstitial": {"solution energy, eV": {"r²SCAN": 8.63, "PBEsol": 9.28, "RPBE": 8.8, "optB86b-vdW": 9.06}, "agreement": "r²SCAN, PBEsol, RPBE and optB86b-vdW put it from 8.63 to 9.28 eV, a spread of 8% of r²SCAN's value.", "in r²SCAN": {"form": "The guest lies off the sites, 1.71 Å from the nearest.", "guest's nearest atoms' distances, Å": {"N": [1.87, 1.87, 1.99, 1.99], "Ti": [2.26, 2.26], "Ta": [2.42, 2.42]}, "guest's Bader charge, e": 0.86, "guest's Bader volume, Å³": 7.6, "guest's moment, μB": 0.0, "relaxation volume, Å³": 20.7, "atoms around the guest (x y z from it, Å)": "N 1.20 -0.83 -1.17; N -1.20 -0.83 1.17; N 1.05 1.31 1.07; N -1.05 1.31 -1.07; Ti -1.44 -1.02 -1.42; Ti 1.43 -1.02 1.42; Ta 1.29 1.59 -1.30; Ta -1.29 1.59 1.30; N -1.07 -2.98 -1.07; N 1.07 -2.98 1.07; Ta 1.12 -3.04 -1.15; Ta -1.12 -3.04 1.15", "strain energy of the fixed cell, eV": 0.33}}}, "run_times": ["r²SCAN relaxation of the perfect supercell, in our DFT code (128 atoms): 82 s on 16 vCPUs (AMD EPYC).", "r²SCAN single points at the full cutoff, on the fine mesh with a search for lower electronic states, and on the coarse mesh, in our DFT code (128 atoms): 733 s on 32 vCPUs (AMD EPYC).", "single points in PBEsol, RPBE, optB86b-vdW, in our DFT code (128 atoms): 118 s on 8 vCPUs (AMD EPYC).", "relaxations of a reference crystal or molecule in each functional, in our DFT code, 10 runs (1 to 8 atoms): 5 to 110 s each on 8 vCPUs (AMD EPYC).", "a search for single sites' forms with the learned potential PET-OMat-S 1.0, which only proposes structures, 3 runs (128 atoms): 125 to 185 s each on 4 vCPUs (AMD EPYC).", "r²SCAN relaxations of one site, in our DFT code, 3 runs (128 atoms): 162 to 226 s each on 8 vCPUs (AMD EPYC 9755).", "r²SCAN single points at the full cutoff, on the fine mesh with a search for lower electronic states, and on the coarse mesh, in our DFT code, 6 runs (128 to 129 atoms): 44 to 75 s each on one H100.", "single points in PBEsol, RPBE, optB86b-vdW, in our DFT code, 4 runs (128 to 129 atoms): 11 to 23 s each on one H100.", "a search for forms and paths with the learned potential PET-OMat-S 1.0, which only proposes structures (129 atoms): 1,792 s on 8 vCPUs (AMD EPYC).", "a stretch of the search for the lowest path, which is many r²SCAN relaxations and elastic bands, in our DFT code (129 atoms): 199 s on one H100."]}